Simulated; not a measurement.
{"reaction": "Ti(N(CH3)2)4 + Al(CH3)2Cl → Ti(N(CH3)2)3Cl + Al(N(CH3)2)(CH3)2", "what": "Exchange of ligands in the gas: N(CH3)2 on Ti changes places with Cl on the Al of Al(CH3)2Cl.", "about": "One reaction of two uncharged molecules in the gas. The first is a precursor for atomic layer or chemical vapour deposition, a fragment of one or the product of its earlier exchanges, and the other a co-reactant, etchant, by-product or radical that it may meet. Such reactions run where doses overlap, and are only analogues of those on a surface. The reaction was listed by rule, so the same pair may react faster in another way, and its molecules may never have been made. Each is taken as a monomer, though some, such as BH3 and many of Al's, dimerise. Formulas show which atoms are joined, and no multiple bonds.", "method": {"program": "PySCF 2.15.1, in Gaussian basis sets with density fitting. Elements beyond Kr have scalar-relativistic core potentials, and lighter ones no relativity.", "search": "The learned potential OrbMol-v2 searched each molecule's shapes, conformers and spins. It sought the path from random guesses with the bonds half made, and by drawing the free molecules together, and followed each saddle down on both sides. Isomers of one complex are taken to interconvert freely.", "structures": "The lowest few forms of each molecule and the lowest path's saddles were relaxed in ωB97X-D3(BJ), in def2-TZVP with def2-SVP on C and H. So were that path's intermediates, and the reactants' complex and the deepest one where the potential binds them by over 34 kJ/mol, in one whole spin. That functional also gave the harmonic vibrations (by finite differences), the dipoles, the Mayer bond orders and the Hirshfeld charges, whose free atoms are spherical, spin-restricted Hartree–Fock ones.", "energies": "Single points on those structures in def2-TZVPD, with no counterpoise correction. ωB97M-V is the main method, and each molecule has the spin that is lowest in it. Open shells are unrestricted, and so is a singlet saddle, pair's complex or molecule with a partly filled d shell, where ωB97X-D3(BJ) finds that lower. Those states were tested for stability only in that functional, from which the others start. The d⁰ molecules of Cr, Ru and Os were tested too, unless a doubt says otherwise, but are taken as open shells only where all four functionals prefer that by 8 kJ/mol or more, since exact exchange favours it. Other singlet molecules are restricted and untested. r²SCAN has no exact exchange, and usually puts barriers too low. Spin–orbit coupling is left out, but for the levels of free O, OH and halogen atoms, which are from separate first-order PBE0 runs in our DFT code.", "thermal_terms": "Ideal gases at 1 bar, of rigid rotors with unscaled harmonic vibrations, each in one conformer. The entropy of modes under about 100 cm⁻¹ is damped by Grimme's formula. All the methods share these terms.", "rates": "Transition-state theory from the free reactants over each saddle, with Eckart's tunnelling. That is in series with their meeting, as hard spheres 5 Å across, and with the products' parting, by detailed balance with such a meeting (or for a single product, with its falling apart at kT/h). They're forward rates, in the limit of high pressure, with any complex in a steady state. An error of 10 kJ/mol changes one eightfold at 300 °C. The shared entropies' error can be tenfold too, and isn't in the spread."}, "known_errors": ["Against measurements on small molecules, ωB97M-V missed three of our five marks. Its reaction enthalpies are off by 7 kJ/mol on average (8%) in 27 cases with no transition metal, which passed, and by 20 (24%) in 14 with one, which missed. Its 16 rates of abstraction are off threefold on average, which passed. Its 12 other rates are off twentyfold, and their changes between like cases by 106%, which missed. The worst are its only two of transition metals: Ti(NMe2)4 with NH3 is ten million times too slow, for no known reason, and Fe(CO)4 with H2, which changes spin, 20,000 times too fast. Its 20 activation energies are off by 7 kJ/mol (42%), which missed. In that order CCSD(T), which lacks that Ti case, is off by 6%, 16%, elevenfold, eightfold and 21%. Four more cases have no calculated rate. Nearly all the rates are of silanes and germanes, and none is of Mo, W, Ru, Rh or Ir, nor of an exchange between centres, a silylation, an addition to an oxo or a transfer of O.", "In 47 random cases with a rate, most of them small, a separate search from other random starts gave one over ten times higher in 1 (2%), by 300,000 times, and over ten times lower in 2.", "DFT refines only the potential's lowest saddle for a stage, unless that fails. "], "molecules": {"Ti(N(CH3)2)4": {"spin": "singlet", "reacting_bonds": ["Ti–N 1.90 Å, order 0.96"], "dipole_D": 0.0, "symmetry_number": 2}, "Al(CH3)2Cl": {"spin": "singlet", "reacting_bonds": ["Al–Cl 2.11 Å, order 1.14"], "charges_e": ["Al +0.58"], "dipole_D": 2.18, "symmetry_number": 2}, "Ti(N(CH3)2)3Cl": {"spin": "singlet", "reacting_bonds": ["Ti–Cl 2.28 Å, order 0.99"], "dipole_D": 3.66, "symmetry_number": 3}, "Al(N(CH3)2)(CH3)2": {"spin": "singlet", "reacting_bonds": ["Al–N 1.78 Å, order 1.14"], "charges_e": ["Al +0.57"], "dipole_D": 0.17, "symmetry_number": 2}}, "reaction_enthalpy_at_298_K_kJ_mol": {"ωB97M-V": -33.5, "PW6B95-D3(BJ)": -35.6, "PBE0-D3(BJ)": -32.3, "r²SCAN-D4": -36.2, "range": "3.9 kJ/mol, 11% of their mean size", "signs": "agree"}, "of_which_zero_point_kJ_mol": 4.9, "reaction_entropy_at_298_K_J_mol_K": -13.5, "ωB97M-V_reaction_free_energy_at_1_bar_kJ_mol": {"100 °C": -29.1, "200 °C": -28.5, "300 °C": -28.1, "400 °C": -27.8}, "paths": [{"whole_spin": "singlet", "tries": 148, "path": "The lowest found. A lower one may exist.", "stages": [{"saddle_between": "the reactants' complex and the products' complex, by descents on the potential, whose saddle is like this one", "imaginary_mode_cm-1": "72i", "enthalpy_over_the_free_reactants_at_298_K_kJ_mol": {"ωB97M-V": -77.0, "PW6B95-D3(BJ)": -80.3, "PBE0-D3(BJ)": -75.5, "r²SCAN-D4": -78.2, "range": "4.8 kJ/mol, 6% of their mean size", "signs": "agree"}, "of_which_zero_point_kJ_mol": 10.8, "entropy_at_298_K_J_mol_K": -221.4, "parting": ["Ti–N 3.38 Å, order 0.06", "Al–Cl 2.39 Å, order 0.44"], "forming": ["Ti–Cl 2.39 Å, order 0.67", "Al–N 1.85 Å, order 0.85"], "charge_on_the_first_reactants_atoms_e": 0.14, "structure_Å": "Ti 0.00 0.00 0.00; C -2.66 -0.05 1.42; H -2.77 -0.14 2.52; H -3.55 -0.52 0.96; H -2.67 1.02 1.18; N -1.44 -0.66 0.97; C -1.34 -2.07 1.32; H -0.36 -2.49 1.02; H -2.12 -2.67 0.81; H -1.45 -2.23 2.41; C -1.63 1.85 -1.27; H -2.51 2.31 -0.78; H -1.37 2.45 -2.16; H -1.93 0.85 -1.63; N -0.50 1.75 -0.36; C -0.04 3.02 0.16; H 0.25 3.70 -0.66; H 0.83 2.87 0.81; H -0.83 3.52 0.75; C 3.55 0.38 -2.45; H 4.09 0.62 -3.39; H 3.71 -0.68 -2.23; H 4.05 0.96 -1.65; N 2.13 0.69 -2.53; C 1.92 2.11 -2.71; H 0.85 2.33 -2.84; H 2.45 2.52 -3.60; H 2.28 2.69 -1.84; C 1.42 -0.40 2.64; H 1.66 0.46 3.30; H 2.19 -1.17 2.81; H 0.44 -0.80 2.96; N 1.37 0.01 1.26; C 2.61 0.61 0.79; H 2.50 0.92 -0.26; H 3.45 -0.11 0.83; H 2.88 1.50 1.39; Al 1.11 -0.51 -3.50; C -0.38 0.28 -4.51; H -0.99 1.00 -3.95; H 0.00 0.81 -5.40; H -1.06 -0.51 -4.88; C 2.11 -2.00 -4.30; H 1.43 -2.72 -4.79; H 2.71 -2.57 -3.56; H 2.81 -1.65 -5.08; Cl 0.00 -1.66 -1.73"}], "lowest_complexes_found": [{"what": "the products' complex", "enthalpy_over_the_free_reactants_at_298_K_kJ_mol": {"ωB97M-V": -158.2, "PW6B95-D3(BJ)": -162.4, "PBE0-D3(BJ)": -151.5, "r²SCAN-D4": -150.8, "range": "11.6 kJ/mol, 7% of their mean size", "signs": "agree"}, "entropy_at_298_K_J_mol_K": -243.5, "parting": ["Ti–N 2.21 Å, order 0.46", "Al–Cl 4.74 Å, order 0.00"], "forming": ["Ti–Cl 2.34 Å, order 1.09", "Al–N 1.93 Å, order 0.59"], "other_bonds_between_the_two": ["N–Al 1.94 Å, order 0.58"], "charge_on_the_first_reactants_atoms_e": 0.3}, {"what": "the reactants' complex", "enthalpy_over_the_free_reactants_at_298_K_kJ_mol": {"ωB97M-V": -130.9, "PW6B95-D3(BJ)": -132.9, "PBE0-D3(BJ)": -125.4, "r²SCAN-D4": -125.1, "range": "7.8 kJ/mol, 6% of their mean size", "signs": "agree"}, "entropy_at_298_K_J_mol_K": -230.2, "parting": ["Ti–N 2.11 Å, order 0.55", "Al–Cl 2.20 Å, order 0.91"], "forming": ["Ti–Cl 3.52 Å, order 0.12", "Al–N 1.97 Å, order 0.51"], "charge_on_the_first_reactants_atoms_e": 0.32}]}], "rates": {"°C": [100, 200, 300, 400], "log10_rate_constant_cm3_per_molecule_and_s": {"ωB97M-V": [-9.6, -9.7, -10.4, -11.2], "PW6B95-D3(BJ)": [-9.6, -9.6, -10.2, -11.0], "PBE0-D3(BJ)": [-9.6, -9.7, -10.5, -11.3], "r²SCAN-D4": [-9.6, -9.6, -10.3, -11.1], "range": [0.0, 0.1, 0.3, 0.3]}, "ωB97M-V_log10_chance_per_collision": [0.0, -0.1, -0.9, -1.8], "ωB97M-V_limited_at_300_°C_by": "a saddle", "ωB97M-V_tunnelling_factor_at_the_highest_saddle": [1.0, 1.0, 1.0, 1.0]}, "doubts": ["Some of these results are doubtful; see the notes after them."], "notes_on_the_results": {"doubts": ["DFT didn't confirm the potential's lowest saddle for a stage of the singlet path, so the one given is from its next, which was up to 39 kJ/mol higher.", "Its highest saddle lies below the free reactants in electronic energy, where transition-state theory overstates the rate. No barrier was sought on the way into the complex before it."]}, "run_times": ["search over shapes, conformers and spins, with the learned potential OrbMol-v2, 2 runs (29 to 37 atoms): 112 to 115 s each on 16 vCPUs (AMD EPYC, Intel Xeon).", "ωB97X-D3(BJ) relaxations and vibrations, and single points in four functionals, in PySCF, 2 runs (29 to 37 atoms): 2,543 to 5,897 s each on 16 vCPUs (AMD EPYC, Intel Xeon).", "search over shapes, conformers and spins, with the learned potential OrbMol-v2, 2 runs (10 to 18 atoms): 28 to 38 s each on 4 vCPUs (AMD EPYC).", "ωB97X-D3(BJ) relaxations and vibrations, and single points in four functionals, in PySCF (10 atoms): 141 s on 4 vCPUs (AMD EPYC).", "ωB97X-D3(BJ) relaxations and vibrations, and single points in four functionals, in PySCF (18 atoms): 494 s on 8 vCPUs (Intel Xeon).", "search for a reaction's path, with the learned potential OrbMol-v2 (47 atoms): 4,865 s on 16 vCPUs (AMD EPYC).", "ωB97X-D3(BJ) saddle search and vibrations, and single points in four functionals, in PySCF (47 atoms): 32,327 s on 32 vCPUs (AMD EPYC).", "ωB97X-D3(BJ) relaxation of a complex, its vibrations, and single points in four functionals, in PySCF, 2 runs (47 atoms): 10,409 to 13,014 s each on 32 vCPUs (AMD EPYC)."]}